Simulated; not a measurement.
{"formula": "BaLaZn4", "space_group": "P6/mmm", "property": "Bader charges", "method": {"name": "r²SCAN, with Bader's analysis of the density", "program": "our DFT code", "known_error": "In our tests on over 100 crystals, our DFT code's and VASP's mean charges of an element differed by 0.01 e in the median, and by about 0.3 e at most, in perchlorates, where our DFT code's match a calculation with all the electrons."}, "notes": ["A Bader charge is not an oxidation state: in a salt it's usually smaller, and in an alloy it also counts how the atoms share the space.", "Our own script averages the atoms' charges, and gives any maximum of the density on a bond between two like atoms of a non-metal or metalloid to those atoms.", "Electrons between the atoms, as in an electride, count as an atom's unless the density has a maximum there."], "structure": {"cell": {"a": 4.711, "c": 7.936}, "sites": [["Ba", "1a", 0, 0, 0], ["La", "1b", 0, 0, 0.5], ["Zn", "4h", "1/3", "2/3", 0.3043]], "relaxed_in": "r²SCAN", "starting_structure": "a guess, made by putting other elements into another crystal's structure, and relaxing or resizing it with learned potentials"}, "values": {"mean_charges_e": {"Ba": 1.22, "La": 1.28, "Zn": -0.62}, "mean_basin_volumes_Å3": {"Ba": 31.2, "La": 22.8, "Zn": 24.6}}, "ground_state": {"method": "r²SCAN", "program": "our DFT code", "energy_above_hull_meV_per_atom": 3, "magnetic_order": "none"}, "run_times": {"this_property": ["Our DFT code, r²SCAN single point with Bader charges (6 atoms, 847 k-points): 13 s on 4 vCPUs (AMD EPYC)."]}}